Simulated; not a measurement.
{"property": "how strain changes a point defect's energies", "host": "wurtzite AlN", "formula": "AlN", "defect": "Ca on a site of Al paired with Mg on a site of Al", "symbol": "Ca_Al–Mg_Al", "method": "Plane-wave PAW DFT, in a supercell of 300 sites with one k-point at Γ, Gaussian smearing of 0.01 eV and no symmetry, at 0 K and without vibrations, dispersion or spin–orbit coupling. Each charge starts from its own lowest site, structure and spin, which a search of many sites, rebonded shapes and random moves had found in r²SCAN and HSE06, without strain and with an older build. HSE06 relaxed the atoms to 0.005 eV/Å without strain, and to 0.01 at each strain of the series. DD-r²SCAN and r²SCAN each moved the atoms again, without strain. Each method has its own lattice and elastic constants, and its cutoff's middle is 510 eV in HSE06, 570 eV in DD-r²SCAN and 570 eV in r²SCAN. DD-r²SCAN is a dielectric-dependent global hybrid on r²SCAN, whose 23.6% of exact exchange is the inverse of r²SCAN's optical permittivity. G₀W₀ gives only the slope of the host's gap, on r²SCAN's orbitals and lattice and among 6×6×2 k-points, and warned that its gap or screening isn't converged. Each relaxed cell was searched for lower electronic states, with an open shell's net spin held. A strained one starts from the unstrained structure and magnetic order, so another form may come lower under strain. Dipoles come from the stress less the perfect supercell's, averaged over the defect's own symmetry. Charged formation energies have Kumagai and Oba's correction, with r²SCAN's static permittivity and its slope in the strain. Their dipoles take the band edge's own slope, in place of the program's estimated offset.", "known_error": "Against measurements, and as a share of their mean size, HSE06 missed the volumes of 12 dopants in Si, Ge, GaAs and diamond by 20% on average, the pressure shifts of 16 levels in Si, Ge, GaAs and InP by 19%, and the traceless dipoles of 6 defects in Si and diamond by 26%, with every clear sign right. Most of those levels' shifts are largely the band's own. No other host was checked, and so no oxide or nitride.", "definitions": "Strain and stress are positive in tension. The conventional cell's a lies along x and its b in the plane of x and y, and tensors are listed as xx, yy, zz, yz, xz and xy. The elastic dipole is minus the formation energy's slope in the strain, with the atoms' chemical potentials fixed. The relaxation volume is that energy's slope in the pressure, where 1 Å³ is 6.24 meV/GPa. It's the crystal's change of volume at a fixed number of sites. An atom's listed neighbours are only its nearest, and may leave out bonds that are over about a tenth longer. A charged defect's values depend on where its electrons go, and have the Fermi level tied to the valence band's top unless they name the conduction band. Where a strain splits either edge, dipoles and slopes take its mean, while the series takes the highest valence state and the lowest conduction one. Under biaxial strain the crystal is a film on the named plane with a free face, and under uniaxial stress a bar along the named direction with free sides, both by linear elasticity. Slopes are for the printed orientation under each equivalent plane or direction. The series takes at each sign the one that lowers the energy most, as if the defect could turn. Each charge is oriented and turned by itself, so the difference of two charges' printed slopes needn't be a level's. The values hold only for the printed form and its copies under the host's symmetry. Any form on an unlike site or along an unlike bond (basal instead of along c, or the reverse) wasn't strained, though it can lie close in energy and have slopes of the other sign.", "notes": ["At the charge +1: Another spin lay close in the search, so the spin is uncertain.", "At the charge 0: Another spin lay close in the search, so the spin is uncertain.", "By the search it can also take the charge -2, at which it wasn't strained."], "host_crystal": {"space_group": "P6_3mc", "a_b_c_Å": {"HSE06": [3.105, 3.105, 4.968], "DD-r²SCAN": [3.094, 3.094, 4.951], "r²SCAN": [3.107, 3.107, 4.979]}, "volume_per_atom_Å3": {"HSE06": 10.37, "DD-r²SCAN": 10.26, "r²SCAN": 10.41}, "bulk_modulus_GPa": {"HSE06": 212, "DD-r²SCAN": 220, "r²SCAN": 210}, "elastic_constants_in_HSE06_GPa": {"C11": 406, "C12": 140, "C13": 110, "C33": 381, "C44": 123, "C66": 133}, "band_gap_eV": {"HSE06": 5.62, "DD-r²SCAN": 6.79, "r²SCAN": 4.91}, "gap_under_pressure_meV_per_GPa": {"HSE06": 43.7, "DD-r²SCAN": 43.8, "r²SCAN": 42.1, "G₀W₀": 47.5}, "dipole_to_add_per_unit_charge_for_the_conduction_band_in_HSE06_eV": [12.2, 12.2, 4.4, 0.0, 0.0, 0.0]}, "states": [{"charge": 1, "net_spin_μB": 1, "structure_in_HSE06": {"point_group_within_0.04_Å": "m", "in_words": "One Ca has 4 N at 2.19 to 2.26 Å, 2 Al at 3.04 Å and 1 Mg at 3.04 Å, and lies 0.26 Å from a site of Al, which in the perfect crystal has 4 neighbours at a mean 1.89 Å. One Mg has 4 N at 1.98 to 2.11 Å, and lies 0.18 Å from a site of Al, which in the perfect crystal has 4 neighbours at a mean 1.89 Å. The host's other largest moves are N by 0.42 Å, N by 0.42 Å and N by 0.36 Å. The largest moments, in μB, are -0.65 on N, 0.64 on N and 0.64 on N.", "nearest_atoms_Å": ["Mg 0.81 0.47 -1.20", "Ca -0.81 -0.47 1.20", "N 2.45 -0.54 -1.66", "N 0.76 2.39 -1.66", "N -0.92 -0.53 -1.53", "N 1.07 0.62 0.88", "N -2.69 0.64 0.74", "N -0.79 -2.65 0.74", "N -0.79 -0.46 3.46", "Al -2.44 0.47 -1.19", "Al -0.81 -2.35 -1.19"]}, "Bader_charges_and_volumes_in_HSE06": "Ca +1.48 e and 11.4 Å³; Mg +1.68 e and 4.8 Å³; the perfect host's Al +2.48 e and 3.7 Å³; the perfect host's N -2.48 e and 17.0 Å³", "elastic_dipole_eV": {"HSE06": [22.4, 22.4, 22.6, 0.9, 1.5, 0.0], "DD-r²SCAN": [23.2, 23.2, 23.4, 0.9, 1.5, 0.0], "r²SCAN": [22.4, 22.5, 21.5, 0.7, 1.3, -0.1]}, "relaxation_volume_Å3": {"HSE06": 17.0, "DD-r²SCAN": 16.9, "r²SCAN": 16.9}, "relaxation_volume_with_the_Fermi_level_at_the_conduction_band_Å3": {"HSE06": 24.0, "DD-r²SCAN": 23.9, "r²SCAN": 23.6}, "slopes_of_the_formation_energy": {"meV_per_%_of_biaxial_strain": {"(0 0 1)": {"HSE06": -317, "DD-r²SCAN": -331, "r²SCAN": -330}}, "meV_per_%_of_strain_under_uniaxial_stress": {"[1 0 0], [1 1 0], [0 1 0]": {"HSE06": -113, "DD-r²SCAN": -118, "r²SCAN": -118}}}}, {"charge": 0, "net_spin_μB": 2, "structure_in_HSE06": {"point_group_within_0.04_Å": "m", "in_words": "One Mg has 4 N at 2.00 to 2.06 Å, and lies on a site of Al, which in the perfect crystal has 4 neighbours at a mean 1.89 Å. One Ca has 4 N at 2.18 to 2.25 Å, 5 Al at 3.12 to 3.16 Å and 1 Mg at 3.13 Å, and lies on a site of Al, which in the perfect crystal has 4 neighbours at a mean 1.89 Å. The host's other largest moves are N by 0.46 Å and N by 0.34 Å. The largest moments, in μB, are 0.65 on N, 0.64 on N and 0.14 on Ca.", "nearest_atoms_Å": ["Ca 0.77 0.44 -1.29", "Mg -0.77 -0.44 1.29", "N -2.34 0.58 0.59", "N -0.67 -2.31 0.59", "N -0.67 -0.39 3.29", "N 0.99 0.57 0.95", "N 0.88 2.53 -1.90", "N 2.63 -0.50 -1.90", "N -1.06 -0.61 -1.99", "Al 0.88 2.35 -3.75", "Al 2.48 -0.42 -3.75", "Al -0.73 -0.42 -3.89", "Al -2.39 0.56 -1.25", "Al -0.71 -2.35 -1.25"]}, "Bader_charges_and_volumes_in_HSE06": "Mg +1.68 e and 4.9 Å³; Ca +1.45 e and 11.4 Å³", "elastic_dipole_eV": {"HSE06": [24.6, 24.9, 18.3, 1.4, 2.4, -0.3], "DD-r²SCAN": [25.5, 25.8, 19.0, 1.4, 2.5, -0.2], "r²SCAN": [24.3, 24.6, 17.5, 1.4, 2.4, -0.2]}, "relaxation_volume_Å3": {"HSE06": 16.9, "DD-r²SCAN": 16.8, "r²SCAN": 16.7}, "slopes_of_the_formation_energy": {"meV_per_%_of_biaxial_strain": {"(0 0 1)": {"HSE06": -389, "DD-r²SCAN": -405, "r²SCAN": -393}}, "meV_per_%_of_strain_under_uniaxial_stress": {"[1 0 0], [1 1 0]": {"HSE06": -136, "DD-r²SCAN": -143, "r²SCAN": -139}, "[0 1 0]": {"HSE06": -142, "DD-r²SCAN": -148, "r²SCAN": -143}}}}, {"charge": -1, "net_spin_μB": 1, "structure_in_HSE06": {"point_group_within_0.04_Å": "m", "in_words": "One Ca has 4 N at 2.18 to 2.26 Å, 2 Al at 3.04 Å and 1 Mg at 3.05 Å, and lies 0.18 Å from a site of Al, which in the perfect crystal has 4 neighbours at a mean 1.89 Å. One Mg has 4 N at 1.99 to 2.08 Å, and lies 0.18 Å from a site of Al, which in the perfect crystal has 4 neighbours at a mean 1.89 Å. The host's other largest moves are N by 0.44 Å. The largest moments, in μB, are 0.67 on N.", "nearest_atoms_Å": ["Mg 0.76 0.44 -1.25", "Ca -0.76 -0.44 1.25", "N 2.42 -0.56 -1.72", "N 0.72 2.38 -1.72", "N -0.96 -0.55 -1.62", "N 1.10 0.64 0.80", "N -2.63 0.56 0.73", "N -0.83 -2.56 0.73", "N -0.82 -0.47 3.51", "Al -2.46 0.43 -1.11", "Al -0.86 -2.35 -1.11"]}, "Bader_charges_and_volumes_in_HSE06": "Ca +1.44 e and 11.1 Å³; Mg +1.68 e and 4.8 Å³", "elastic_dipole_eV": {"HSE06": [29.0, 29.1, 11.1, 0.4, 0.6, -0.1], "DD-r²SCAN": [30.0, 30.1, 11.4, 0.3, 0.6, -0.1], "r²SCAN": [28.6, 28.6, 10.4, 0.4, 0.6, 0.0]}, "relaxation_volume_Å3": {"HSE06": 16.8, "DD-r²SCAN": 16.7, "r²SCAN": 16.6}, "relaxation_volume_with_the_Fermi_level_at_the_conduction_band_Å3": {"HSE06": 9.8, "DD-r²SCAN": 9.7, "r²SCAN": 9.9}, "slopes_of_the_formation_energy": {"meV_per_%_of_biaxial_strain": {"(0 0 1)": {"HSE06": -516, "DD-r²SCAN": -537, "r²SCAN": -515}}, "meV_per_%_of_strain_under_uniaxial_stress": {"[1 0 0], [1 1 0]": {"HSE06": -183, "DD-r²SCAN": -191, "r²SCAN": -183}, "[0 1 0]": {"HSE06": -184, "DD-r²SCAN": -192, "r²SCAN": -184}}}}], "levels": [{"transition": "(+1/0)", "notes": ["These charges' lowest forms are different centres, on unlike sites, along unlike axes or with their parts exchanged. So this level and its shifts hold only if the defect can move from one to the other.", "In r²SCAN it lies outside the gap."], "above_the_valence_band_eV": {"HSE06": 0.36, "DD-r²SCAN": 0.9, "r²SCAN": -0.07}, "growth_of_its_distance_from_the_valence_band_meV_per_GPa": {"HSE06": -1, "DD-r²SCAN": -1, "r²SCAN": -1}, "growth_of_its_distance_from_the_conduction_band_meV_per_GPa": {"HSE06": 44, "DD-r²SCAN": 44, "r²SCAN": 43}}, {"transition": "(0/-1)", "notes": ["These charges' lowest forms are different centres, on unlike sites, along unlike axes or with their parts exchanged. So this level and its shifts hold only if the defect can move from one to the other."], "above_the_valence_band_eV": {"HSE06": 0.92, "DD-r²SCAN": 1.45, "r²SCAN": 0.5}, "growth_of_its_distance_from_the_valence_band_meV_per_GPa": {"HSE06": 0, "DD-r²SCAN": -1, "r²SCAN": 0}, "growth_of_its_distance_from_the_conduction_band_meV_per_GPa": {"HSE06": 44, "DD-r²SCAN": 44, "r²SCAN": 42}}], "agreement_of_the_methods": "Each of the defect's volumes and slopes has 3 methods. Of the 15 that aren't close to zero, they agree on every sign, and their range is a median 4% of the largest size.", "series_in_HSE06": {"hydrostatic_pressure": {"volume_change_%": [-1.5, 0.0, 1.5], "pressure_GPa": [3.27, 0.0, -3.08], "band_gap_eV": [5.761, 5.623, 5.485], "charge_+1": {"change_in_formation_energy_meV": [338, 0, -334], "the_same_at_the_conduction_band_meV": [476, 0, -472], "mean_distance_from_Ca_to_its_4_nearest_N_Å": [2.214, 2.226, 2.237], "mean_distance_from_Mg_to_its_4_nearest_N_Å": [2.011, 2.023, 2.036]}, "charge_0": {"change_in_formation_energy_meV": [336, 0, -333], "mean_distance_from_Mg_to_its_4_nearest_N_Å": [2.004, 2.017, 2.029], "mean_distance_from_Ca_to_its_4_nearest_N_Å": [2.193, 2.205, 2.218]}, "charge_-1": {"change_in_formation_energy_meV": [335, 0, -332], "mean_distance_from_Ca_to_its_4_nearest_N_Å": [2.193, 2.204, 2.216], "mean_distance_from_Mg_to_its_4_nearest_N_Å": [2.011, 2.023, 2.035]}, "(+1/0)_between_different_centres_above_the_valence_band_eV": [0.356, 0.358, 0.359], "(0/-1)_between_different_centres_above_the_valence_band_eV": [0.917, 0.918, 0.919]}, "biaxial_strain_on_(0 0 1)": {"strain_%": [-2.0, -1.0, 0.0, 1.0, 2.0], "stress_GPa": [-10.51, -5.05, 0.0, 4.65, 8.92], "volume_change_per_unit_strain": 1.42, "band_gap_eV": [6.014, 5.84, 5.623, 5.405, 5.189], "rise_of_the_valence_top_beyond_its_mean_slope_meV": [28, -2, 0, -4, -15], "charge_+1": {"change_in_formation_energy_meV": [610, 302, 0, -332, -692], "the_same_at_the_conduction_band_meV": [1001, 519, 0, -550, -1125], "mean_distance_from_Ca_to_its_4_nearest_N_Å": [2.195, 2.21, 2.226, 2.242, 2.258], "mean_distance_from_Mg_to_its_4_nearest_N_Å": [1.993, 2.007, 2.023, 2.04, 2.057]}, "charge_0": {"change_in_formation_energy_meV": [723, 377, 0, -399, -814], "mean_distance_from_Mg_to_its_4_nearest_N_Å": [1.988, 2.002, 2.017, 2.032, 2.047], "mean_distance_from_Ca_to_its_4_nearest_N_Å": [2.185, 2.194, 2.205, 2.218, 2.232]}, "charge_-1": {"change_in_formation_energy_meV": [977, 513, 0, -518, -1039], "mean_distance_from_Ca_to_its_4_nearest_N_Å": [2.176, 2.19, 2.204, 2.22, 2.236], "mean_distance_from_Mg_to_its_4_nearest_N_Å": [1.993, 2.008, 2.023, 2.039, 2.055]}, "(+1/0)_between_different_centres_above_the_valence_band_eV": [0.471, 0.433, 0.358, 0.291, 0.235], "(0/-1)_between_different_centres_above_the_valence_band_eV": [1.172, 1.054, 0.918, 0.799, 0.694]}, "uniaxial_stress_along_[1 0 0]_unless_another_is_named": {"strain_%": [-1.0, 0.0, 1.0], "stress_GPa": [-3.53, 0.0, 3.35], "volume_change_per_unit_strain": 0.51, "band_gap_eV": [5.698, 5.623, 5.544], "charge_+1": {"direction": ["[0 1 0]", null, "[1 0 0]"], "change_in_formation_energy_meV": [103, 0, -122], "the_same_at_the_conduction_band_meV": [179, 0, -200], "mean_distance_from_Ca_to_its_4_nearest_N_Å": [2.22, 2.226, 2.232], "mean_distance_from_Mg_to_its_4_nearest_N_Å": [2.017, 2.023, 2.029]}, "charge_0": {"direction": ["[1 0 0]", null, "[0 1 0]"], "change_in_formation_energy_meV": [128, 0, -147], "mean_distance_from_Mg_to_its_4_nearest_N_Å": [2.012, 2.017, 2.022], "mean_distance_from_Ca_to_its_4_nearest_N_Å": [2.201, 2.205, 2.209]}, "charge_-1": {"direction": ["[1 0 0]", null, "[0 1 0]"], "change_in_formation_energy_meV": [177, 0, -188], "mean_distance_from_Ca_to_its_4_nearest_N_Å": [2.199, 2.204, 2.21], "mean_distance_from_Mg_to_its_4_nearest_N_Å": [2.018, 2.023, 2.029]}, "(+1/0)_between_different_centres_above_the_valence_band_eV": [0.383, 0.358, 0.332], "(0/-1)_between_different_centres_above_the_valence_band_eV": [0.967, 0.918, 0.877]}}, "run_times": ["HSE06 relaxation and search for lower states of the perfect supercell, in the DFT code (300 atoms): 30 s on one H100.", "HSE06 relaxation and search for lower states, in the DFT code, 3 runs (300 atoms): 35 to 62 s each on one H100.", "HSE06 relaxations and searches for lower states under strain of the perfect supercell, in the DFT code, 4 runs (300 atoms): 50 to 97 s each on one H200.", "HSE06 relaxations and searches for lower states under strain, in the DFT code, 3 runs (300 atoms): 228 to 315 s each on one H100.", "DD-r²SCAN relaxation and search for lower states of the perfect supercell, in the DFT code (300 atoms): 43 s on one H200.", "DD-r²SCAN relaxation and search for lower states, in the DFT code, 3 runs (300 atoms): 52 to 82 s each on one H100.", "r²SCAN relaxation and search for lower states of the perfect supercell, in the DFT code (300 atoms): 66 s on 16 vCPUs (AMD EPYC).", "r²SCAN relaxation and search for lower states, in the DFT code, 3 runs (300 atoms): 250 to 416 s each on 16 vCPUs (AMD EPYC 9755, Intel Xeon 6975P-C, Intel Xeon Platinum 8488C)."]}